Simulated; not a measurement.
{"material": "amorphous Al₇₃Si₂₀Ti₇ oxide", "family": "silicate, aluminate and oxynitride glasses", "design": {"Al": 73, "Mg": 0, "Sr": 0, "La": 0, "Y": 0, "Sc": 0, "Ta": 0, "Ti": 7, "nitrogen": 0}, "nominal_atomic_percent": {"Al": 27.7, "Si": 7.59, "Ti": 2.66, "O": 62.05}, "method": "One small cell of this glass, which a learned potential quenched from the melt. r²SCAN in the DFT code relaxed the atoms without spin, in a cell whose volume the potential had set, and HSE06 was run on the result. A gap lies between a cell's highest filled and lowest empty levels at Γ, so tail and defect states count. The formation energy is from the elements' crystals and O₂ and N₂ molecules, with no correction. The quench is many orders of magnitude faster than any real melt's, and the glass has no hydrogen or pores, so a deposited film may be denser or lighter. This composition may crystallise or unmix when it is really melted.", "check_against_measurements": "None of these values has been checked against measurements.", "atoms_in_the_cell": {"Al": 22, "O": 49, "Si": 6, "Ti": 2}, "shows_crystalline_order": false, "formation_energy_ev_per_atom": -3.066, "r2scan_gap_ev": 3.643, "hse06_gap_ev": 5.069, "relaxation": {"converged": true, "steps": 8, "energy_change_ev": -0.092, "largest_force_left_ev_per_angstrom": 0.028}, "structure_from_the_learned_potential": {"cubic_cell_side_angstrom": 9.862, "positions_angstrom": {"Al": [[3.116, 5.826, 8.823], [2.468, 7.037, 4.018], [7.039, 4.183, 9.128], [8.781, 6.862, 6.454], [1.988, 3.088, 7.798], [2.792, 8.072, 1.246], [4.959, 5.923, 0.869], [0.236, 0.533, 1.887], [7.713, 2.495, 1.982], [0.999, 2.835, 3.061], [7.936, 1.356, 9.083], [5.952, 3.281, 6.265], [1.077, 4.444, 5.293], [5.777, 7.082, 6.928], [3.885, 5.317, 6.175], [1.046, 5.555, 1.518], [3.468, 0.921, 2.56], [5.78, 7.017, 3.946], [8.735, 3.661, 6.912], [3.424, 2.281, 5.283], [4.212, 9.169, 5.208], [7.446, 5.654, 2.013]], "O": [[2.566, 1.691, 6.821], [9.4, 2.151, 2.259], [9.097, 7.976, 9.427], [3.919, 2.398, 1.724], [0.653, 0.434, 5.52], [5.462, 6.1, 5.451], [7.562, 0.702, 5.028], [9.166, 5.764, 1.29], [7.494, 4.002, 2.82], [1.771, 3.948, 1.817], [4.047, 7.767, 4.157], [3.803, 7.074, 0.179], [7.378, 6.802, 7.464], [4.421, 3.719, 5.496], [6.607, 5.449, 0.382], [8.162, 2.082, 7.503], [6.023, 4.072, 7.776], [8.781, 8.323, 5.577], [2.026, 3.058, 4.519], [7.35, 2.692, 0.246], [2.171, 6.687, 2.292], [5.606, 6.17, 2.432], [7.513, 3.64, 5.422], [9.287, 0.617, 0.167], [4.232, 6.511, 7.566], [5.441, 1.606, 6.469], [1.701, 1.186, 2.619], [5.615, 8.77, 6.27], [2.89, 9.048, 6.324], [9.848, 4.215, 3.809], [8.662, 4.553, 8.494], [3.867, 4.619, 0.29], [2.858, 4.562, 7.542], [1.158, 8.101, 4.18], [1.438, 5.847, 9.652], [6.912, 1.057, 2.471], [6.536, 8.553, 3.604], [0.336, 6.698, 7.488], [9.089, 9.538, 3.234], [2.193, 2.663, 9.455], [0.616, 3.466, 6.758], [1.027, 9.706, 8.098], [3.778, 9.29, 1.843], [1.233, 8.983, 0.859], [2.39, 5.682, 5.142], [6.999, 0.034, 8.467], [3.941, 0.869, 4.32], [7.714, 6.143, 3.784], [9.155, 5.285, 5.713]], "Si": [[1.763, 0.229, 6.703], [0.262, 9.19, 9.402], [8.265, 4.657, 4.284], [0.009, 9.046, 4.679], [7.384, 0.018, 3.579], [2.985, 3.32, 0.825]], "Ti": [[6.757, 0.413, 6.702], [9.513, 6.208, 9.036]]}}, "structure_relaxed_by_dft": {"cubic_cell_side_angstrom": 9.862, "positions_angstrom": {"Al": [[3.113, 5.832, 8.821], [2.485, 7.041, 4.0], [7.017, 4.171, 9.126], [8.799, 6.846, 6.435], [1.996, 3.081, 7.812], [2.789, 8.077, 1.238], [4.953, 5.929, 0.882], [0.248, 0.555, 1.866], [7.701, 2.485, 1.99], [0.995, 2.836, 3.058], [7.898, 1.349, 9.086], [5.939, 3.299, 6.283], [1.063, 4.436, 5.304], [5.776, 7.101, 6.926], [3.883, 5.332, 6.174], [1.03, 5.554, 1.513], [3.465, 0.906, 2.555], [5.801, 7.005, 3.959], [8.732, 3.656, 6.926], [3.43, 2.281, 5.286], [4.181, 9.162, 5.217], [7.446, 5.634, 2.026]], "O": [[2.579, 1.688, 6.832], [9.403, 2.169, 2.23], [9.093, 7.973, 9.411], [3.928, 2.385, 1.724], [0.665, 0.449, 5.523], [5.475, 6.092, 5.467], [7.579, 0.663, 5.061], [9.157, 5.754, 1.315], [7.475, 3.986, 2.84], [1.773, 3.951, 1.819], [4.069, 7.747, 4.181], [3.805, 7.082, 0.169], [7.395, 6.841, 7.422], [4.412, 3.726, 5.499], [6.602, 5.445, 0.384], [8.11, 2.103, 7.52], [5.976, 4.086, 7.793], [8.895, 8.255, 5.507], [2.023, 3.056, 4.525], [7.331, 2.688, 0.256], [2.18, 6.672, 2.277], [5.62, 6.163, 2.439], [7.505, 3.635, 5.44], [9.275, 0.624, 0.17], [4.224, 6.52, 7.561], [5.413, 1.624, 6.476], [1.703, 1.203, 2.611], [5.603, 8.782, 6.251], [2.871, 9.03, 6.348], [9.842, 4.196, 3.816], [8.626, 4.582, 8.482], [3.86, 4.618, 0.288], [2.852, 4.565, 7.542], [1.28, 8.229, 4.092], [1.432, 5.868, 9.648], [6.926, 1.037, 2.487], [6.567, 8.535, 3.601], [0.358, 6.664, 7.488], [9.116, 9.566, 3.231], [2.182, 2.664, 9.47], [0.614, 3.446, 6.776], [0.99, 9.708, 8.082], [3.779, 9.268, 1.869], [1.243, 9.013, 0.836], [2.363, 5.696, 5.141], [7.002, 0.024, 8.447], [3.913, 0.861, 4.324], [7.723, 6.125, 3.802], [9.158, 5.256, 5.72]], "Si": [[1.764, 0.233, 6.707], [0.237, 9.196, 9.405], [8.255, 4.637, 4.29], [0.072, 9.069, 4.64], [7.412, 0.002, 3.602], [2.993, 3.318, 0.837]], "Ti": [[6.713, 0.426, 6.708], [9.502, 6.215, 9.009]]}}, "run_times": ["a learned potential's quench at 7 K/ps in LAMMPS, 4 melts to a run, 4 runs (398 to 403 atoms): 3,760 to 4,014 s each on 4 vCPUs (AMD EPYC, Intel Xeon).", "a learned potential's quench of 6 small cells in LAMMPS (79 atoms): 216 s on 4 vCPUs (Intel Xeon).", "r²SCAN relaxation, 6 runs (79 atoms): 18 to 37 s each on 16 vCPUs (AMD EPYC).", "r²SCAN single point, 6 runs (79 atoms): 6 to 11 s each on 16 vCPUs (AMD EPYC, Intel Xeon).", "HSE06 single point, 6 runs (79 atoms): 13 to 31 s each on 16 vCPUs (AMD EPYC, Intel Xeon)."]}